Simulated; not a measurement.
{"formula": "FrCl4F", "space_group": "C2/m", "property": "band gap", "method": {"name": "HSE06, without phonons or spin–orbit coupling, but for the values that name the coupling", "program": "dft", "known_error": "In our tests on 150 semiconductors to which it gave 1 to 4 eV, HSE06 missed the measured gap by 0.3 eV on average, and was up to about 1 eV too narrow in ionic ones."}, "notes": ["The change that spin–orbit coupling makes to the gap is from HSE06 made self-consistent with it.", "Coordinates of k are in the reciprocal axes of the conventional cell.", "The remaining notes are on the crystal's structure and ground state.", "Nearly all the compounds of Fr from which the hull is built are copies of like elements' compounds, so a missing competing phase is likelier than usual."], "structure": {"cell": {"a": 9.654, "b": 5.943, "c": 6.968, "beta": 96.02}, "sites": [["Fr", "2a", 0, 0, 0], ["Cl", "4i", 0.1577, 0, 0.5556], ["Cl", "4i", 0.3253, 0, 0.7676], ["F", "2b", 0, 0.5, 0]], "relaxed_in": "r²SCAN+rVV10", "starting_structure": "a guess, made by putting other elements into another crystal's structure, with its cell estimated from like compounds, by learned potentials and a fit to DFT's volumes"}, "values": {"band_gap_eV": 3.83, "gap_type": "indirect", "valence_top_at": "zone-boundary point k = (0, 0, 0.5)", "conduction_bottom_at": "zone-boundary point k = (1, 0, 0)", "least_direct_gap_eV": 3.86, "least_direct_gap_at": "zone-boundary point k = (1, 0, 0)", "band_gap_with_spin_orbit_eV": 3.82, "gap_type_with_spin_orbit": "indirect, but nearly direct", "least_direct_gap_with_spin_orbit_eV": 3.83}, "ground_state": {"method": "r²SCAN+rVV10", "program": "dft", "energy_above_hull_meV_per_atom": 73, "band_gap_eV": 2.62, "band_gap_with_spin_orbit_eV": 2.61, "magnetic_order": "none"}, "notes_on_the_results": {"notes": ["The remaining notes are on the crystal's structure and ground state.", "The crystal's relaxation began in space group C2/c with 12 atoms in the primitive cell, and ended within 0.03 Å of the higher symmetry of space group C2/m."]}, "run_times": {"this_property": ["HSE06 single point with band energies, 2 runs (6 atoms): 7 s (18 k-points, bands at 1 k-point) and 10 s (48 k-points, bands at 3 k-points) on 16 vCPUs (Intel Xeon).", "HSE06+SOC single point with band energies (6 atoms, 18 k-points, bands at 1 k-point): 49 s on 32 vCPUs (AMD EPYC).", "Together these used 31 vCPU-minutes."]}}